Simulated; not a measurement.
{"reaction": "NbHCp2 + H2O → NbH2Cp2(OH)", "what": "Oxidative addition in the gas: the metal inserts into the O–H bond of H2O.", "abbreviations": {"Cp": "cyclopentadienyl, C5H5"}, "about": "One reaction of two uncharged molecules in the gas. The first is a precursor for atomic layer or chemical vapour deposition, a fragment of one or the product of its earlier exchanges, and the other a co-reactant, etchant, by-product or radical that it may meet. Such reactions run where doses overlap, and are only analogues of those on a surface. The reaction was listed by rule, so the same pair may react faster in another way, and its molecules may never have been made. Each is taken as a monomer, though some, such as BH3 and many of Al's, dimerise. Formulas show which atoms are joined, and no multiple bonds.", "method": {"program": "PySCF 2.15.1, in Gaussian basis sets with density fitting. Elements beyond Kr have scalar-relativistic core potentials, and lighter ones no relativity.", "search": "The learned potential OrbMol-v2 searched each molecule's shapes, conformers and spins. It sought the path from random guesses with the bonds half made, and by drawing the free molecules together, and followed each saddle down on both sides. Isomers of one complex are taken to interconvert freely.", "structures": "The lowest few forms of each molecule and the lowest path's saddles were relaxed in ωB97X-D3(BJ), in def2-TZVP with def2-SVP on C and H. So were that path's intermediates, and the reactants' complex and the deepest one where the potential binds them by over 34 kJ/mol, in one whole spin. That functional also gave the harmonic vibrations (by finite differences), the dipoles, the Mayer bond orders and the Hirshfeld charges, whose free atoms are spherical, spin-restricted Hartree–Fock ones.", "energies": "Single points on those structures in def2-TZVPD, with no counterpoise correction. ωB97M-V is the main method, and each molecule has the spin that is lowest in it. Open shells are unrestricted, and so is a singlet saddle, pair's complex or molecule with a partly filled d shell, where ωB97X-D3(BJ) finds that lower. Those states were tested for stability only in that functional, from which the others start. The d⁰ molecules of Cr, Ru and Os were tested too, unless a doubt says otherwise, but are taken as open shells only where all four functionals prefer that by 8 kJ/mol or more, since exact exchange favours it. Other singlet molecules are restricted and untested. r²SCAN has no exact exchange, and usually puts barriers too low. Spin–orbit coupling is left out, but for the levels of free O, OH and halogen atoms, which are from separate first-order PBE0 runs in our DFT code.", "thermal_terms": "Ideal gases at 1 bar, of rigid rotors with unscaled harmonic vibrations, each in one conformer. The entropy of modes under about 100 cm⁻¹ is damped by Grimme's formula. All the methods share these terms.", "rates": "Transition-state theory from the free reactants over each saddle, with Eckart's tunnelling. That is in series with their meeting, as hard spheres 5 Å across, and with the products' parting, by detailed balance with such a meeting (or for a single product, with its falling apart at kT/h). They're forward rates, in the limit of high pressure, with any complex in a steady state. An error of 10 kJ/mol changes one eightfold at 300 °C. The shared entropies' error can be tenfold too, and isn't in the spread."}, "known_errors": ["Against measurements on small molecules, ωB97M-V missed three of our five marks. Its reaction enthalpies are off by 7 kJ/mol on average (8%) in 27 cases with no transition metal, which passed, and by 20 (24%) in 14 with one, which missed. Its 16 rates of abstraction are off threefold on average, which passed. Its 12 other rates are off twentyfold, and their changes between like cases by 106%, which missed. The worst are its only two of transition metals: Ti(NMe2)4 with NH3 is ten million times too slow, for no known reason, and Fe(CO)4 with H2, which changes spin, 20,000 times too fast. Its 20 activation energies are off by 7 kJ/mol (42%), which missed. In that order CCSD(T), which lacks that Ti case, is off by 6%, 16%, elevenfold, eightfold and 21%. Four more cases have no calculated rate. Nearly all the rates are of silanes and germanes, and none is of Mo, W, Ru, Rh or Ir, nor of an exchange between centres, a silylation, an addition to an oxo or a transfer of O.", "In 47 random cases with a rate, most of them small, a separate search from other random starts gave one over ten times higher in 1 (2%), by 300,000 times, and over ten times lower in 2.", "DFT refines only the potential's lowest saddle for a stage, unless that fails. "], "molecules": {"NbHCp2": {"spin": "triplet", "other_spins_over_it_kJ_mol": {"singlet, as one determinant that mixes spins (⟨S²⟩ is 1.00 in ωB97M-V), so the pure spin's gap can be twice this": {"ωB97M-V": 26.4, "PW6B95-D3(BJ)": 23.9, "PBE0-D3(BJ)": 23.8, "r²SCAN-D4": 21.6}}, "charges_e": ["Nb +0.39"], "dipole_D": 1.77, "symmetry_number": 2}, "H2O": {"spin": "singlet", "reacting_bonds": ["O–H 0.96 Å, order 1.00"], "dipole_D": 2.05, "symmetry_number": 2}, "NbH2Cp2(OH)": {"spin": "singlet", "reacting_bonds": ["Nb–O 2.04 Å, order 0.93", "Nb–H 1.74 Å, order 0.88"], "charges_e": ["Nb +0.56"], "dipole_D": 2.41, "symmetry_number": 1}}, "the_parted_bond_in_the_product": "O–H 2.36 Å, order 0.00", "reaction_enthalpy_at_298_K_kJ_mol": {"ωB97M-V": -72.3, "PW6B95-D3(BJ)": -83.1, "PBE0-D3(BJ)": -73.9, "r²SCAN-D4": -94.8, "range": "22.5 kJ/mol, 28% of their mean size", "signs": "agree"}, "of_which_zero_point_kJ_mol": 9.1, "reaction_entropy_at_298_K_J_mol_K": -170.2, "ωB97M-V_reaction_free_energy_at_1_bar_kJ_mol": {"100 °C": -8.9, "200 °C": 7.9, "300 °C": 24.6, "400 °C": 41.0}, "paths": [{"whole_spin": "singlet", "tries": 312, "path": "The lowest found. A lower one may exist.", "stages": [{"saddle_between": "the reactants' complex and the product, by descents on the potential, whose saddle is like this one", "imaginary_mode_cm-1": "1312i", "enthalpy_over_the_free_reactants_at_298_K_kJ_mol": {"ωB97M-V": 35.2, "PW6B95-D3(BJ)": 20.9, "PBE0-D3(BJ)": 25.8, "r²SCAN-D4": 7.5, "range": "27.7 kJ/mol, 124% of their mean size", "signs": "agree"}, "of_which_zero_point_kJ_mol": 2.2, "entropy_at_298_K_J_mol_K": -165.3, "parting": ["O–H 1.35 Å, order 0.28"], "forming": ["Nb–O 2.25 Å, order 0.56", "Nb–H 1.76 Å, order 0.56"], "charge_on_the_first_reactants_atoms_e": 0.19, "structure_Å": "Nb 0.00 0.00 0.00; C -0.23 -0.10 2.31; H -0.81 -0.89 2.79; C -0.73 1.17 1.91; H -1.75 1.55 2.04; C 0.38 1.91 1.40; H 0.32 2.89 0.93; C 1.54 1.11 1.49; H 2.54 1.41 1.17; C 1.17 -0.14 2.04; H 1.84 -0.97 2.25; C -1.68 -1.35 -0.91; H -2.74 -1.09 -0.99; C -1.05 -2.06 0.16; H -1.53 -2.38 1.08; C 0.30 -2.33 -0.22; H 1.04 -2.87 0.38; C 0.51 -1.81 -1.52; H 1.43 -1.85 -2.09; C -0.70 -1.20 -1.93; H -0.84 -0.68 -2.88; H 1.46 0.38 -0.89; O -0.69 1.76 -1.22; H -0.52 1.55 -2.14; H -1.43 0.91 -0.47"}]}, {"whole_spin": "triplet", "tries": 276, "path": "The lowest found, which DFT didn't confirm whole, so it has no rate. A lower one may exist.", "stages": [{"no_saddle_in_DFT": "The potential has one between the reactants' complex and the product. DFT converged one from it, but its descents didn't reach those minima.", "electronic_energy_of_the_potentials_saddle_over_the_free_reactants_kJ_mol": {"ωB97M-V": 247.5, "PW6B95-D3(BJ)": 228.8, "PBE0-D3(BJ)": 237.2, "r²SCAN-D4": 210.5, "range": "37.0 kJ/mol, 16% of their mean size", "signs": "agree"}}]}], "rates": {"whole_spin": "singlet", "°C": [100, 200, 300, 400], "log10_rate_constant_cm3_per_molecule_and_s": {"ωB97M-V": [-19.4, -18.4, -17.6, -17.0], "PW6B95-D3(BJ)": [-17.4, -16.8, -16.3, -15.9], "PBE0-D3(BJ)": [-18.1, -17.3, -16.8, -16.3], "r²SCAN-D4": [-15.7, -15.4, -15.1, -14.9], "range": [3.7, 3.0, 2.5, 2.1]}, "ωB97M-V_log10_chance_per_collision": [-10.1, -9.1, -8.4, -7.9], "ωB97M-V_limited_at_300_°C_by": "a saddle", "ωB97M-V_tunnelling_factor_at_the_highest_saddle": [3.4, 2.1, 1.6, 1.4]}, "doubts": ["A single product has to lose its energy in collisions, so at a reactor's low pressure the rate can be far lower, or the product may fall apart in another way.", "Some of these results are doubtful; see the notes after them."], "notes_on_the_results": {"doubts": ["The rate is the singlet path's, which the reactants in their lowest spins can reach only by a change of spin. That crossing wasn't calculated, and can make it far slower."]}, "run_times": ["search over shapes, conformers and spins, with the learned potential OrbMol-v2, 2 runs (3 to 22 atoms): 13 to 306 s each on 4 vCPUs (AMD EPYC, Intel Xeon).", "ωB97X-D3(BJ) relaxations and vibrations, and single points in four functionals, in PySCF, 2 runs (22 to 25 atoms): 4,315 to 5,531 s each on 8 vCPUs (AMD EPYC).", "ωB97X-D3(BJ) relaxations and vibrations, and single points in four functionals, in PySCF (3 atoms): 18 s on 4 vCPUs (AMD EPYC).", "search over shapes, conformers and spins, with the learned potential OrbMol-v2 (25 atoms): 110 s on 16 vCPUs (Intel Xeon).", "search for a reaction's path, with the learned potential OrbMol-v2, 4 runs (25 atoms): 1,082 to 2,381 s each on 16 vCPUs (AMD EPYC).", "ωB97X-D3(BJ) saddle search and vibrations, and single points in four functionals, in PySCF, 2 runs (25 atoms): 2,572 to 10,319 s each on 8 vCPUs (AMD EPYC, Intel Xeon)."]}